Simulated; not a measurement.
{"formula": "Ca2GeB2O7", "space_group": "P-42_1m", "property": "dielectric response", "method": {"name": "r²SCAN perturbation theory, at 0 K", "program": "dft", "known_error": "In our tests against measurements, in r²SCAN, electronic permittivities of main-group and closed-shell compounds were typically 4% too high (65 crystals), and static ones under 20 were 4% off (85, mostly measured at room temperature)."}, "notes": ["The indices and the reflectance, at normal incidence, hold well below the gap and above the vibrations, and the polarisability is by Clausius and Mossotti's relation. A single permittivity is a mean over directions, and the single index and the reflectance follow from the mean electronic permittivity. The principal indices are listed lowest first, and the birefringence is their spread.", "Tensors have x along a and y in the plane of a and b, and a Born tensor is that of the atom at its site's listed position, with a row for each direction of the field. An element's sites are numbered in the structure's order.", "The listed frequencies are harmonic, at Γ and transverse, with each degenerate set given once. Stability away from Γ wasn't calculated.", "The static permittivity is for a cell that keeps its shape, so it leaves out any part from a piezoelectric strain.", "The remaining notes are on the crystal's structure and ground state.", "The gap in r²SCAN is typically 20 to 30% too narrow, by our tests."], "structure": {"cell": {"a": 7.247, "c": 4.814}, "sites": [["Ca", "4e", 0.1595, 0.6595, 0.4907], ["Ge", "2a", 0, 0, 0], ["B", "4e", 0.3687, 0.8687, 0.0459], ["O", "2c", 0, 0.5, 0.838], ["O", "4e", 0.355, 0.855, 0.76], ["O", "8f", 0.0792, 0.1851, 0.7978]], "relaxed_in": "r²SCAN", "starting_structure": "a guess, made by putting other elements into another crystal's structure, and relaxing or resizing it with learned potentials"}, "values": {"static_permittivity": 9.74, "electronic_permittivity": 3.12, "ionic_permittivity": 6.62, "refractive_index": 1.77, "principal_refractive_indices": [1.745, 1.776, 1.776], "birefringence": 0.031, "reflectance_below_the_gap": 0.077, "electronic_polarisability_Å3_per_formula_unit": 12.5, "static_permittivity_tensor": [[10.7, 0, 0], [0, 10.7, 0], [0, 0, 7.89]], "electronic_permittivity_tensor": [[3.15, 0, 0], [0, 3.15, 0], [0, 0, 3.05]], "born_charges_e": [{"site": "Ca", "mean": 2.43, "tensor": [[2.32, 0.11, -0.02], [0.11, 2.32, -0.02], [-0.09, -0.09, 2.65]]}, {"site": "Ge", "mean": 3.34, "tensor": [[3.67, 0.04, 0], [-0.04, 3.67, 0], [0, 0, 2.68]]}, {"site": "B", "mean": 2.54, "tensor": [[2.59, -0.05, -0.02], [-0.05, 2.59, -0.02], [0.1, 0.1, 2.44]]}, {"site": "O1", "mean": -1.98, "tensor": [[-2.16, 0.76, 0], [0.76, -2.16, 0], [0, 0, -1.62]]}, {"site": "O2", "mean": -1.88, "tensor": [[-1.62, -0.03, -0.04], [-0.03, -1.62, -0.04], [-0.06, -0.06, -2.4]]}, {"site": "O3", "mean": -1.88, "tensor": [[-1.61, -0.36, 0.05], [-0.33, -2.43, -0.11], [0.09, 0.04, -1.61]]}], "infrared_active_frequencies_cm-1": [136, 176, 210, 228, 230, 256, 282, 283, 304, 336, 347, 348, 386, 423, 452, 496, 580, 598, 647, 719, 758, 761, 792, 828, 921, 1035, 1139, 1201], "permittivity_that_each_adds": [0.09, 0.48, 0.8, 0.6, 0.88, 0.26, 0.3, 0.13, 0.23, 0.04, 0.07, 0.42, 0.35, 0.54, 0.01, 0.01, 0.02, 0.02, 0.7, 0.3, 0.01, 0.01, 0.08, 0.01, 0.03, 0.05, 0.02, 0.17], "other_optical_frequencies_cm-1": [143, 189, 191, 199, 225, 225, 243, 291, 326, 334, 374, 383, 520, 542, 569, 657, 690, 725, 752, 827, 867, 911, 1184], "highest_polar_longitudinal_frequency_cm-1": 1308}, "ground_state": {"method": "r²SCAN", "program": "dft", "energy_above_hull_meV_per_atom": 0, "magnetic_order": "none"}, "notes_on_the_results": {"notes": ["Of the 6.62 that the ions add to the mean permittivity, 0.88 comes from the vibration at 230 cm⁻¹ (kinetic energy 56% Ca and 40% O), 0.80 from that at 210 cm⁻¹ (43% O, 41% Ge and 11% Ca) and 0.70 from that at 647 cm⁻¹ (64% B and 35% O). The lowest vibration that adds 0.1 or more is at 176 cm⁻¹ (81% Ca and 12% Ge), and adds 0.48. The polar vibrations' mean frequency, weighted by what each adds and taken over inverse squares, is 275 cm⁻¹. That leaves out those under 176 cm⁻¹, which together add only 0.09.", "The lowest optical vibration's kinetic energy is 44% O, 27% Ca and 26% Ge, and the highest one's 74% B and 26% O."]}, "run_times": {"this_property": ["r²SCAN DFPT Γ-point phonons, permittivity and Born charges with their ground state (24 atoms, 48 k-points, further k-points of its own for the field's response): 35 s on 16 vCPUs (AMD EPYC)."]}}